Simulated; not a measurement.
{"material": "R-3m RbSmS₂(0001) on Pnma TaVO₅(010)", "family": "junctions of semiconductors and insulators", "design": {"substrate": "TaVO5", "film": "RbSmS2", "fit": 1}, "method": "One abrupt interface between two stoichiometric slabs in vacuum, at 0 K, with the film strained to the substrate. Indices are on the axes of each space group's standard setting. Each crystal was relaxed beforehand in r²SCAN+rVV10 in VASP. The learned potential PET-MAD ranked its faces and endings, and with D3 chose the arrangement, and but for magnetic metals and some other magnets set the film's thinning and inner displacements and each slab's far face, which DFT holds as they are. r²SCAN+rVV10 in our DFT code (PAW, 480 eV, dipole correction) relaxed up to 6 Å on each side of the interface, and the same atoms of each slab alone, for up to three pairs of endings. The values are those of the pair with the highest work of separation less the cost of its two cuts, which is the potential's less what the bare slabs gain in DFT. Band edges are those of the unstrained bulk crystals in HSE06, plus any spin–orbit shift from r²SCAN in VASP, lined up by the atoms' potentials in each slab's middle, and followed to the interface along any field there.", "check_against_measurements": {"summary": "The valence offsets were compared with published measurements on 103 pairs, whatever face was measured, and the conduction offsets on 40, many of them derived from measured gaps. They were 0.91 and 0.93 eV off (root mean square). Half of the valence offsets were within 0.38 eV, but 19 missed by over 1 eV, and the worst by 3.9 eV. Sorted afterwards, those with a face that is said to be made neutral by a partly filled plane, or with a warning of a field, did no better than predicting no change, and those with a gap of over 6 eV were about 1.2 eV off. The work and the dipole are unchecked. About a fifth of the library was added after this comparison: most of its magnets, ordered alloys and semimetals, every crystal of over 24 atoms, and those with Pr, Nd or a noble gas.", "properties": {"valence offset": {"bar": "missed, with a mean error in a change of 0.92 eV, against a bar of 0.35 and 1.76 for predicting no change", "least_change_taken_as_resolved": "0.95 eV"}, "conduction offset": {"bar": "missed, with a mean error in a change of 0.70 eV, against a bar of 0.35 and 1.42 for predicting no change", "least_change_taken_as_resolved": "0.95 eV"}}}, "known_limit": "Where our DFT code holds a lanthanide's 4f shell in the core, it uses pslibrary's PAW files with an added f projector. That projector was set by agreement with VASP, so a repeat in VASP isn't wholly independent.", "warnings": ["The 4f electrons of Sm are held in the core, as for a trivalent atom, by pslibrary's PAW files with an added f projector that was set by agreement with VASP.", "Only those faces of TaVO₅ that have small cells were tried, so it may have one of lower energy.", "Nothing tests how far the two crystals would react in time, or whether this interface could be grown. Other faces, endings or oxygen contents can give very different values."], "caution": "Some of these results are doubtful; see the notes after them.", "substrate": {"formula": "TaVO5", "space_group": "Pnma", "lattice_lengths_A": [11.886, 5.54, 6.951], "face": "(010)", "cells_in_the_ending": 1, "outer_planes_before_relaxing": "O₃, Ta₂V₂O₄ at 1.4 Å, O₆ at 2.8 Å (the cut goes through a plane of O₆, and leaves it partly filled, with O₃)", "on_the_relaxed_bare_face": "each element's outermost atom lies at a depth of 0.0 Å for O, 1.5 Å for V and 1.7 Å for Ta", "hse06_gap_eV": 3.5, "r2scan_rvv10_gap_without_spin_orbit_coupling_eV": 2.52, "spin_orbit_coupling_included": true, "bare_ionisation_energy_eV": 9.64, "bare_electron_affinity_eV": 6.14}, "film": {"formula": "RbSmS2", "space_group": "R-3m", "lattice_lengths_A": [4.138, 4.138, 22.897], "face": "(0001)", "cells_in_the_ending": 2, "outer_planes_before_relaxing": "Rb, S₂ at 2.3 Å", "on_the_relaxed_bare_face": "each element's outermost atom lies at a depth of 0.0 Å for Rb, 2.0 Å for S and 3.6 Å for Sm", "note": "The lattice lengths are the unstrained crystal's, and the bare levels the strained film's.", "hse06_gap_eV": 3.09, "r2scan_rvv10_gap_without_spin_orbit_coupling_eV": 2.55, "spin_orbit_coupling_included": true, "bare_ionisation_energy_eV": 1.97, "bare_electron_affinity_eV": -1.12}, "fit": "6 cells of RbSmS₂(0001) on 1 of TaVO₅(010), with [1-100] along [001], in 82.6 Å² and 170 atoms; the film is strained by −3.0% and −4.3% in the plane and +2.2% along its normal", "values": {"valence_offset_eV": 3.17, "conduction_offset_eV": 2.77, "work_of_separation_J_per_m2": 0.53, "shortest_distance_across_A": 2.82, "interface_dipole_eV": -4.5, "alignment": "staggered (type II), with the lower conduction edge in TaVO₅ and the higher valence edge in RbSmS₂"}, "standard_errors": {"valence_offset_eV": 0.2, "conduction_offset_eV": 0.2, "interface_dipole_eV": 0.2}, "definitions": {"valence_offset_eV": "The film's valence edge less the substrate's.", "conduction_offset_eV": "The film's conduction edge less the substrate's.", "work_of_separation_J_per_m2": "The energy to part the interface into two relaxed slabs, with the film still strained.", "shortest_distance_across_A": "The shortest distance between an atom of the substrate and one of the film.", "interface_dipole_eV": "How far joining raises the film's levels against the substrate's, from where a common vacuum level puts them.", "standard_errors": "Rough allowances for tied endings, a field in a slab, charge in r²SCAN's bands or a semimetal's gap on the k-mesh. They aren't statistical, and leave out the method's own error."}, "search": ["the learned potential PET-MAD, with D3's dispersion, relaxed 32 placings, and has a work of separation of 0.83 J/m² for this one", "TaVO₅ ends, before relaxing and in one cell of its face, in O₃, Ta₂V₂O₄ at 1.4 Å, O₆ at 2.8 Å (the cut goes through a plane of O₆, and leaves it partly filled, with O₃)", "RbSmS₂(0001) is made neutral by a partly filled outer plane, and ends, before relaxing and in 2 cells of its face, in Rb, S₂ at 2.3 Å", "the potential has no spin, and was given Y in place of Sm"], "other_endings": [], "bonding": "shortest distance across 2.82 Å (Rb–O, the film's atom first); contacts within 1.17 times their covalent radii and 0.7 Å of both atoms' shortest: Rb–O 6.1 per nm² at 2.82–2.92 Å", "structure": {"cell_A": [[6.951, 0.0, 0.0], [0.0, 11.886, 0.0], [0.0, 0.0, 57.6]], "symbols": "O O O Ta Ta V V O O O O O O O O O O Ta Ta V V O O O O O O O O O O Ta Ta V V O O O O O O O O O O Ta Ta V V O O O O O O O O O O Ta Ta V V O O O O O O O O O O Ta Ta V V O O O O O O O O O O Ta Ta V V O O O O O O O Rb S S Sm Sm S S Rb Rb S S Sm Sm S S Rb Rb S S Sm Sm S S Rb Rb S S Sm Sm S S Rb Rb S S Sm Sm S S Rb Rb S S Sm Sm S S Rb Rb S S Sm Sm S S Rb Rb S S Sm Sm S S Rb Rb S S Sm Sm S S Rb", "substrate_atoms": 98, "positions_from_the_learned_potential_A": [[5.65, 4.47, 7.08], [4.53, 10.28, 7.01], [3.22, 6.56, 6.68], [1.22, 0.95, 8.6], [2.49, 6.73, 8.23], [6.74, 4.22, 8.17], [3.51, 10.29, 8.2], [0.46, 2.47, 7.85], [2.83, 8.71, 8.39], [1.06, 5.39, 8.0], [2.18, 11.52, 7.7], [2.55, 1.63, 9.66], [0.97, 7.41, 9.67], [6.91, 0.14, 9.63], [3.63, 5.9, 9.51], [4.41, 10.78, 9.66], [5.96, 4.43, 9.73], [5.76, 11.17, 11.03], [4.68, 5.32, 10.98], [0.19, 7.84, 11.04], [3.41, 1.96, 11.18], [6.76, 9.56, 10.92], [3.6, 3.61, 11.18], [5.64, 6.99, 11.08], [4.86, 1.13, 11.19], [5.87, 4.49, 12.39], [4.56, 10.44, 12.39], [3.48, 5.94, 12.4], [0.0, 0.0, 12.4], [1.08, 7.39, 12.4], [2.4, 1.45, 12.4], [1.1, 0.69, 13.78], [2.38, 6.64, 13.78], [6.76, 4.11, 13.78], [3.67, 10.05, 13.78], [0.18, 2.42, 13.78], [3.3, 8.37, 13.78], [1.27, 4.99, 13.78], [2.21, 10.93, 13.78], [2.4, 1.45, 15.16], [1.08, 7.39, 15.16], [0.0, 0.0, 15.17], [3.48, 5.94, 15.17], [4.56, 10.44, 15.17], [5.87, 4.49, 15.17], [5.85, 11.19, 16.55], [4.57, 5.25, 16.55], [0.19, 7.78, 16.55], [3.28, 1.84, 16.55], [6.77, 9.46, 16.55], [3.65, 3.52, 16.55], [5.68, 6.9, 16.55], [4.74, 0.95, 16.55], [5.87, 4.49, 17.93], [4.56, 10.44, 17.93], [3.48, 5.94, 17.94], [0.0, 0.0, 17.94], [1.08, 7.39, 17.94], [2.4, 1.45, 17.94], [1.1, 0.69, 19.32], [2.38, 6.64, 19.32], [6.76, 4.11, 19.32], [3.67, 10.05, 19.32], [0.18, 2.42, 19.32], [3.3, 8.37, 19.32], [1.27, 4.99, 19.32], [2.21, 10.93, 19.32], [2.56, 1.5, 20.56], [1.17, 7.49, 20.81], [0.11, 0.07, 20.86], [3.47, 6.02, 20.8], [4.58, 10.52, 20.71], [5.84, 4.5, 20.7], [5.77, 11.2, 22.04], [4.68, 5.3, 22.08], [0.23, 7.86, 22.15], [3.42, 1.97, 21.89], [6.7, 9.54, 22.17], [3.56, 3.64, 22.03], [5.78, 6.91, 22.06], [4.89, 1.16, 22.02], [5.95, 4.28, 23.37], [4.35, 10.78, 23.43], [3.81, 5.98, 23.69], [6.82, 11.83, 23.67], [1.0, 7.54, 23.61], [2.37, 1.49, 23.26], [1.19, 0.85, 24.49], [2.48, 6.73, 24.76], [6.84, 4.13, 24.82], [3.6, 10.3, 24.9], [0.46, 2.38, 25.26], [3.03, 8.69, 24.78], [1.28, 5.16, 24.72], [2.26, 11.52, 25.43], [2.88, 6.56, 26.47], [4.66, 10.42, 26.11], [5.91, 4.59, 26.03], [4.12, 4.5, 50.92], [1.84, 4.51, 48.84], [5.3, 6.49, 48.85], [6.49, 4.5, 47.37], [2.98, 6.49, 47.34], [4.18, 4.51, 45.85], [0.67, 6.49, 45.84], [5.33, 6.49, 43.52], [1.86, 4.51, 43.52], [3.01, 6.49, 41.18], [6.49, 4.51, 41.18], [0.7, 6.49, 39.62], [4.17, 4.51, 39.62], [5.33, 6.49, 38.07], [1.86, 4.51, 38.07], [6.49, 4.51, 35.72], [3.01, 6.49, 35.72], [4.18, 4.5, 33.5], [0.73, 6.49, 33.5], [1.86, 4.5, 31.91], [5.37, 6.48, 31.96], [6.5, 4.51, 30.5], [3.06, 6.49, 30.54], [4.08, 4.61, 28.18], [4.12, 8.47, 50.92], [1.84, 8.47, 48.84], [5.3, 10.45, 48.85], [6.49, 8.47, 47.37], [2.98, 10.45, 47.34], [4.18, 8.47, 45.85], [0.67, 10.45, 45.84], [5.33, 10.45, 43.52], [1.86, 8.47, 43.52], [3.01, 10.45, 41.18], [6.49, 8.47, 41.18], [0.7, 10.45, 39.62], [4.17, 8.47, 39.62], [5.33, 10.45, 38.07], [1.86, 8.47, 38.07], [6.49, 8.47, 35.72], [3.01, 10.45, 35.72], [4.18, 8.48, 33.51], [0.73, 10.46, 33.49], [1.87, 8.47, 31.92], [5.38, 10.44, 31.94], [6.52, 8.46, 30.5], [3.06, 10.44, 30.48], [4.2, 8.4, 28.18], [4.12, 0.54, 50.92], [1.84, 0.55, 48.84], [5.3, 2.52, 48.85], [6.49, 0.54, 47.37], [2.98, 2.52, 47.34], [4.18, 0.55, 45.85], [0.67, 2.53, 45.84], [5.33, 2.53, 43.52], [1.86, 0.55, 43.52], [3.01, 2.53, 41.18], [6.49, 0.55, 41.18], [0.7, 2.53, 39.62], [4.17, 0.55, 39.62], [5.33, 2.53, 38.07], [1.86, 0.55, 38.07], [6.49, 0.55, 35.72], [3.01, 2.53, 35.72], [4.18, 0.55, 33.49], [0.73, 2.52, 33.49], [1.87, 0.54, 31.9], [5.37, 2.53, 31.94], [6.52, 0.55, 30.49], [3.06, 2.53, 30.47], [4.26, 0.52, 28.25]], "relaxed_positions_A": [[5.65, 4.47, 7.08], [4.53, 10.28, 7.01], [3.22, 6.56, 6.68], [1.22, 0.95, 8.6], [2.49, 6.73, 8.23], [6.74, 4.22, 8.17], [3.51, 10.29, 8.2], [0.46, 2.47, 7.85], [2.83, 8.71, 8.39], [1.06, 5.39, 8.0], [2.18, 11.52, 7.7], [2.55, 1.63, 9.66], [0.97, 7.41, 9.67], [6.91, 0.14, 9.63], [3.63, 5.9, 9.51], [4.41, 10.78, 9.66], [5.96, 4.43, 9.73], [5.76, 11.17, 11.03], [4.68, 5.32, 10.98], [0.19, 7.84, 11.04], [3.41, 1.96, 11.18], [6.76, 9.56, 10.92], [3.6, 3.61, 11.18], [5.64, 6.99, 11.08], [4.86, 1.13, 11.19], [5.87, 4.49, 12.39], [4.56, 10.44, 12.39], [3.48, 5.94, 12.4], [0.0, 0.0, 12.4], [1.08, 7.39, 12.4], [2.4, 1.45, 12.4], [1.1, 0.69, 13.78], [2.38, 6.64, 13.78], [6.76, 4.11, 13.78], [3.67, 10.05, 13.78], [0.18, 2.42, 13.78], [3.3, 8.37, 13.78], [1.27, 4.99, 13.78], [2.21, 10.93, 13.78], [2.4, 1.45, 15.16], [1.08, 7.39, 15.16], [0.0, 0.0, 15.17], [3.48, 5.94, 15.17], [4.56, 10.44, 15.17], [5.87, 4.49, 15.17], [5.85, 11.19, 16.55], [4.57, 5.25, 16.55], [0.19, 7.78, 16.55], [3.28, 1.84, 16.55], [6.77, 9.46, 16.55], [3.65, 3.52, 16.55], [5.68, 6.9, 16.55], [4.74, 0.95, 16.55], [5.87, 4.49, 17.93], [4.56, 10.44, 17.93], [3.48, 5.94, 17.94], [0.0, 0.0, 17.94], [1.08, 7.39, 17.94], [2.4, 1.45, 17.94], [1.1, 0.69, 19.32], [2.38, 6.64, 19.32], [6.76, 4.11, 19.32], [3.67, 10.05, 19.32], [0.18, 2.42, 19.32], [3.3, 8.37, 19.32], [1.27, 4.99, 19.32], [2.21, 10.93, 19.32], [2.53, 1.52, 20.53], [1.19, 7.46, 20.81], [0.1, 0.07, 20.83], [3.49, 6.0, 20.76], [4.57, 10.52, 20.71], [5.85, 4.49, 20.7], [5.77, 11.23, 22.05], [4.67, 5.29, 22.09], [0.22, 7.87, 22.13], [3.39, 1.97, 21.88], [6.69, 9.53, 22.12], [3.57, 3.65, 22.03], [5.77, 6.91, 22.03], [4.88, 1.15, 22.01], [5.94, 4.29, 23.35], [4.36, 10.79, 23.44], [3.8, 6.01, 23.66], [6.85, 11.83, 23.64], [0.94, 7.56, 23.63], [2.35, 1.5, 23.26], [1.19, 0.86, 24.51], [2.47, 6.75, 24.73], [6.84, 4.15, 24.81], [3.6, 10.32, 24.91], [0.43, 2.4, 25.24], [3.01, 8.72, 24.73], [1.28, 5.16, 24.69], [2.3, 11.54, 25.44], [2.88, 6.57, 26.43], [4.69, 10.37, 26.09], [5.91, 4.66, 26.0], [4.1, 4.49, 51.07], [1.81, 4.49, 48.98], [5.28, 6.47, 49.0], [6.47, 4.49, 47.52], [2.96, 6.47, 47.48], [4.15, 4.49, 46.0], [0.65, 6.47, 45.99], [5.31, 6.47, 43.67], [1.83, 4.49, 43.67], [2.99, 6.47, 41.33], [6.47, 4.49, 41.33], [0.67, 6.47, 39.77], [4.15, 4.49, 39.77], [5.31, 6.47, 38.21], [1.84, 4.49, 38.21], [6.47, 4.49, 35.87], [2.99, 6.47, 35.87], [4.15, 4.47, 33.54], [0.7, 6.46, 33.55], [1.83, 4.49, 31.91], [5.34, 6.47, 31.98], [6.47, 4.5, 30.4], [3.03, 6.48, 30.45], [4.04, 4.59, 28.12], [4.1, 8.45, 51.07], [1.81, 8.45, 48.98], [5.28, 10.43, 49.0], [6.47, 8.45, 47.52], [2.96, 10.43, 47.48], [4.15, 8.45, 46.0], [0.65, 10.43, 45.99], [5.31, 10.43, 43.67], [1.83, 8.45, 43.67], [2.99, 10.43, 41.33], [6.47, 8.45, 41.33], [0.67, 10.43, 39.77], [4.15, 8.45, 39.77], [5.31, 10.43, 38.21], [1.84, 8.45, 38.21], [6.47, 8.45, 35.87], [2.99, 10.43, 35.87], [4.16, 8.46, 33.56], [0.7, 10.45, 33.54], [1.85, 8.46, 31.94], [5.34, 10.43, 31.96], [6.5, 8.45, 30.43], [3.04, 10.42, 30.39], [4.24, 8.36, 28.14], [4.1, 0.52, 51.07], [1.81, 0.53, 48.98], [5.28, 2.51, 49.0], [6.47, 0.52, 47.52], [2.96, 2.51, 47.48], [4.15, 0.53, 46.0], [0.65, 2.51, 45.99], [5.31, 2.51, 43.67], [1.83, 0.53, 43.67], [2.99, 2.51, 41.33], [6.47, 0.53, 41.33], [0.67, 2.51, 39.77], [4.15, 0.53, 39.77], [5.31, 2.51, 38.21], [1.84, 0.53, 38.21], [6.47, 0.53, 35.87], [2.99, 2.51, 35.87], [4.15, 0.53, 33.53], [0.7, 2.5, 33.52], [1.85, 0.52, 31.9], [5.34, 2.51, 31.93], [6.49, 0.52, 30.4], [3.03, 2.5, 30.38], [4.22, 0.48, 28.18]], "largest_force_eV_per_A": 0.061}, "notes_on_the_results": {"warnings": ["The slab of TaVO₅ carries a field, by which its levels are put 0.14 eV lower at the interface than in its middle. The values are less sure for that.", "TaVO₅'s bare levels, and so the dipole, are those of its partly filled plane, and may be far from a real surface's. So may the line-up, where the crystals hardly bond.", "In the slab of RbSmS₂, the elements' potentials have shifted from the bulk's by amounts that differ by 0.46 eV, and their mean places its edges.", "Alone, the slab of RbSmS₂ has states deep in its gap, as a face that isn't fully reconstructed does. Its bare levels, the dipole and the work may therefore be far from a real surface's, and so may the line-up where the crystals hardly bond.", "In r²SCAN's narrower gaps the two crystals' bands overlap, so charge that passes between them may make the offsets too small.", "Alone, the slab of TaVO₅ has rearranged, moving an atom of O by 1.3 Å, much as in the joined cell. Its bare levels are that slab's, and the work is measured against it."]}, "run_times": ["structure search with the learned potential PET-MAD and D3 (170 atoms): 379 s on 16 vCPUs (Intel Xeon).", "r²SCAN+rVV10 potentials and edges of a bulk crystal in our DFT code, 2 runs (4 to 28 atoms): 11 to 12 s each on 16 vCPUs (AMD EPYC, Intel Xeon).", "HSE06 band edges of a bulk crystal in our DFT code (28 atoms): 8 s on 60 vCPUs (AMD EPYC).", "HSE06 band edges of a bulk crystal in our DFT code (4 atoms): 29 s on 16 vCPUs (AMD EPYC).", "r²SCAN+rVV10 relaxation of a slab in our DFT code, 3 runs (72 to 170 atoms): 74 to 710 s each on 16 vCPUs (AMD EPYC, Intel Xeon).", "r²SCAN+rVV10 single point of a slab in our DFT code, 3 runs (72 to 170 atoms): 68 to 581 s each on 16 vCPUs (Intel Xeon)."]}